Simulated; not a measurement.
{"subject": "Segregation of W to the Σ5 (210)[001] symmetric tilt boundary of Rh (fcc)", "series": ["Guests at the Σ5 (210)[001] symmetric tilt boundary of Rh (fcc), in which the guest changes", "W at the grain boundaries of Rh (fcc), in which the boundary changes", "W at the Σ5 (210)[001] symmetric tilt boundary of fcc metals, in which the host changes"], "method": "Plane-wave PAW r²SCAN, at a cutoff of 450 eV, with no spin–orbit coupling, zero-point energy or entropy. The periodic cell has 150 sites and one guest for every 0.81 nm² of the boundary, 8.5 Å from its images. Its size is fixed, and its second boundary, whose atoms are held, is 13.1 Å away. The learned potential PET-MAD proposed forms at the boundary from 24 starts. r²SCAN relaxed 8 of those forms, mostly the likeliest to be lowest. The perfect crystal, in a cell of 108 sites, was searched likewise. The starts had the guest both on sites and in holes, and an atom that it replaces goes to the perfect crystal. A guest beside a vacancy wasn't tried, and a large one may lie lower there. Relaxations ran to 0.015 eV/Å, looser than the program's default, on 5 k-points with a Gaussian smearing of 0.25 eV. Each energy is a single point on 25 k-points, at a smearing of 0.15 eV, with a search for lower electronic states, extrapolated to no smearing. In those the program solves a few k-points and interpolates to the rest, which isn't its default, and the search's trials take a coarser mesh. The other cells' meshes are about as dense. The other methods are such single points on r²SCAN's lowest structures, scaled to their own volume of Rh: PBEsol (360 eV, lengths × 0.9943) and RPBE (360 eV, lengths × 1.0142). Neighbours are an element's atoms up to 1.25 times as far as its nearest. A segregation energy is a form's energy less that of the guest's lowest form in the perfect crystal, so a negative one means that the boundary binds it. Whether the guest would dissolve or precipitate isn't tested.", "known_errors": "In our tests on 14 cases in metals, twice the area moved the lowest segregation energy by 0.04 eV on average (6% of the mean size, and at most 0.20 eV), and the change in the work of separation by 0.05 eV on average (5% of the mean size, and at most 0.39 eV). Harder searches on other potentials found a form over 0.05 eV lower, in the bulk or at the boundary, in none of 40 random cases, and on the faces in 1 of 40.", "lab_check": "This sort missed its lab check, of segregation energies in metals. Differences between guests' enthalpies in one metal were off by 0.43 eV, or 139% of their measured size. The median of three of our higher-energy boundaries stood for a polycrystal. Ours is the lowest site's energy at 0 K, while a measurement is made hot, and averages over many sites.", "clean_boundary": {"method": "r²SCAN", "crystal": "fcc", "sigma": 5, "disorientation_deg": 36.87, "energy_J_m2": 1.457, "excess_volume_A": 0.38, "work_of_separation_J_m2": 4.15, "roomiest_hole_radius_A": 2.2, "roomiest_hole_radius_in_the_bulk_A": 1.9, "repeat_in_coincidence_cells": 1, "found_by": "A search of 1,798 trials on interatomic potentials, ranked by the learned PET-MAD, varied the grains' slide, the boundary's number of atoms and its repeat, at the crystal's composition. r²SCAN relaxed the lowest candidates, and this is the lowest of those that ended soundly, or the simplest that ties with it."}, "in_the_perfect_crystal": [{"form": "in place of Rh", "r²SCAN": {"site_without_the_guest": {"neighbours": "12 Rh at a mean 2.69 Å", "Voronoi_volume_A3": 13.7}, "guest_to_neighbours_A": {"Rh": [2.67, 2.67, 2.67, 2.67, 2.67, 2.67, 2.67, 2.67, 2.67, 2.67, 2.67, 2.67]}, "guest_Voronoi_volume_A3": 13.5, "largest_move_of_the_host_A": 0.03, "guest_Bader_charge_e": 1.19}}], "at_the_boundary": [{"form": "in place of Rh, 2.7 Å from the plane (the tightest site)", "such_places_per_nm2": 6.19, "r²SCAN": {"site_without_the_guest": {"neighbours": "12 Rh at a mean 2.69 Å", "Voronoi_volume_A3": 13.7}, "guest_to_neighbours_A": {"Rh": [2.57, 2.57, 2.65, 2.66, 2.67, 2.69, 2.7, 2.7, 2.72, 2.72, 2.74, 2.78]}, "guest_Voronoi_volume_A3": 13.6, "largest_move_of_the_host_A": 0.05, "guest_Bader_charge_e": 1.18, "segregation_energy_eV": -0.07}}, {"form": "in place of Rh, 2.8 Å from the plane", "such_places_per_nm2": 6.19, "r²SCAN": {"site_without_the_guest": {"neighbours": "12 Rh at a mean 2.69 Å", "Voronoi_volume_A3": 13.8}, "guest_to_neighbours_A": {"Rh": [2.57, 2.57, 2.66, 2.66, 2.67, 2.69, 2.7, 2.7, 2.72, 2.72, 2.74, 2.8]}, "guest_Voronoi_volume_A3": 13.6, "largest_move_of_the_host_A": 0.05, "guest_Bader_charge_e": 1.18, "segregation_energy_eV": -0.06}}, {"form": "in place of Rh, 1.1 Å from the plane", "such_places_per_nm2": 6.19, "r²SCAN": {"site_without_the_guest": {"neighbours": "10 Rh at a mean 2.64 Å", "Voronoi_volume_A3": 14.3}, "guest_to_neighbours_A": {"Rh": [2.36, 2.55, 2.55, 2.57, 2.6, 2.6, 2.6, 2.8, 2.8, 2.81]}, "guest_Voronoi_volume_A3": 13.9, "largest_move_of_the_host_A": 0.05, "guest_Bader_charge_e": 1.18, "segregation_energy_eV": -0.03}}, {"form": "in place of Rh, 1.2 Å from the plane", "such_places_per_nm2": 6.19, "r²SCAN": {"site_without_the_guest": {"neighbours": "10 Rh at a mean 2.65 Å", "Voronoi_volume_A3": 14.4}, "guest_to_neighbours_A": {"Rh": [2.36, 2.55, 2.55, 2.57, 2.6, 2.6, 2.61, 2.77, 2.83, 2.84]}, "guest_Voronoi_volume_A3": 14.0, "largest_move_of_the_host_A": 0.05, "guest_Bader_charge_e": 1.18, "segregation_energy_eV": -0.03}}, {"form": "in place of Rh, 3.6 Å from the plane", "such_places_per_nm2": 6.19, "r²SCAN": {"site_without_the_guest": {"neighbours": "12 Rh at a mean 2.68 Å", "Voronoi_volume_A3": 13.7}, "guest_to_neighbours_A": {"Rh": [2.6, 2.64, 2.65, 2.65, 2.67, 2.67, 2.67, 2.69, 2.69, 2.69, 2.71, 2.71]}, "guest_Voronoi_volume_A3": 13.4, "largest_move_of_the_host_A": 0.05, "guest_Bader_charge_e": 1.18, "segregation_energy_eV": 0.09}}, {"form": "in place of Rh, 3.7 Å from the plane", "such_places_per_nm2": 6.19, "r²SCAN": {"site_without_the_guest": {"neighbours": "12 Rh at a mean 2.69 Å", "Voronoi_volume_A3": 13.7}, "guest_to_neighbours_A": {"Rh": [2.6, 2.64, 2.65, 2.65, 2.66, 2.66, 2.67, 2.69, 2.7, 2.7, 2.71, 2.71]}, "guest_Voronoi_volume_A3": 13.4, "largest_move_of_the_host_A": 0.06, "guest_Bader_charge_e": 1.18, "segregation_energy_eV": 0.11}}, {"form": "in place of Rh, on the plane (the roomiest site)", "such_places_per_nm2": 6.19, "r²SCAN": {"site_without_the_guest": {"neighbours": "12 Rh at a mean 2.81 Å", "Voronoi_volume_A3": 16.2}, "guest_to_neighbours_A": {"Rh": [2.69, 2.69, 2.69, 2.69, 2.77, 2.81, 2.81, 2.82, 2.82, 2.84, 2.86, 2.86]}, "guest_Voronoi_volume_A3": 15.6, "largest_move_of_the_host_A": 0.08, "guest_Bader_charge_e": 1.09, "segregation_energy_eV": 0.52}}], "lowest_form": {"segregation_energy_eV": {"r²SCAN": -0.07, "PBEsol": -0.08, "RPBE": -0.06}, "agreement": "The methods agree on the sign. In r²SCAN, PBEsol and RPBE the boundary binds the guest. They span 0.02 eV, or 25% of the largest."}, "cohesion": {"method": "The cell is parted at the weakest cut that was found for the clean boundary (others may be as weak) by 13 Å of vacuum, with a dipole correction, and relaxed. The change in the work of separation is the guest's energy on the faces less that in its lowest form at the boundary (Rice and Wang's measure), so a positive one strengthens it and a negative one embrittles it. This is ideal brittle parting, with no plasticity, and it matters only as far as the guest gathers there. r²SCAN relaxed 3 of the potential's forms on the faces.", "lab_check": "This sort passed its lab check, of the sign of a guest's effect on cohesion in metals. Most of those measurements are loose, and the size of the change is unchecked.", "doubts": ["Some of these results are doubtful; see the notes after them."], "with_the_guest_in_its_lowest_form_on_or_just_under_either_face": {"form": "in place of Rh, 2.3 Å beneath the outermost plane of a face", "r²SCAN": {"site_without_the_guest": {"neighbours": "12 Rh at a mean 2.68 Å", "Voronoi_volume_A3": 13.5}, "guest_to_neighbours_A": {"Rh": [2.52, 2.62, 2.62, 2.63, 2.68, 2.68, 2.69, 2.69, 2.69, 2.71, 2.71, 2.74]}, "guest_Voronoi_volume_A3": 13.4, "largest_move_of_the_host_A": 0.04, "guest_Bader_charge_e": 1.24, "change_in_work_function_eV": -0.01, "segregation_energy_eV": -0.28}, "change_in_work_of_separation_eV_per_guest": {"r²SCAN": -0.21, "PBEsol": -0.19, "RPBE": -0.2}, "at_this_coverage": {"r²SCAN": {"J_m2": -0.04, "percent_of_the_clean_work": -1.0}}, "agreement": "The methods agree on the sign. In r²SCAN, PBEsol and RPBE it lowers the work of separation of the boundary. They span 0.02 eV, or 10% of the largest."}, "with_the_guest_left_where_that_cut_finds_it": "the same form", "notes_on_the_results": {"doubts": ["In r²SCAN, on the faces, the cell without the guest is magnetic, which may be an artefact."]}}, "structure": {"about": "The lowest form at the boundary, relaxed in r²SCAN, in Å, from the guest outwards. The boundary is normal to z.", "cell": [[9.502, -4.249, 0.0], [0.0, 8.498, 0.0], [0.0, 0.0, 26.248]], "atoms": "W 0.00 0.00 0.00; Rh 1.92 0.85 -1.49; Rh -1.92 0.84 -1.49; Rh 1.89 -1.67 -0.83; Rh -1.89 -1.67 -0.83; Rh 0.00 -2.49 0.94; Rh 0.00 2.56 -0.84; Rh 1.89 -0.83 1.75; Rh -1.89 -0.83 1.75; Rh 1.88 1.72 0.95; Rh -1.88 1.72 0.95; Rh 0.00 0.85 2.60; Rh 0.00 -0.82 -2.66; Rh 0.00 -3.38 -1.49; Rh 3.79 0.01 0.08; Rh -3.79 0.01 0.08; Rh 0.00 3.40 1.76; Rh 0.00 -1.68 3.51; Rh 1.89 0.89 -3.87; Rh -1.90 0.89 -3.87; Rh 1.90 -4.24 0.06; Rh 3.80 -2.52 0.95; Rh -3.80 -2.52 0.95; Rh -3.81 2.56 -0.82; Rh -1.90 4.26 0.06; Rh 1.90 -3.38 2.62; Rh -1.90 -3.38 2.62; Rh 1.90 0.00 4.29; Rh -1.90 0.00 4.29; Rh 3.79 0.87 2.62; Rh -3.79 0.87 2.62; Rh 3.80 -0.83 -2.66; Rh -3.80 -0.83 -2.66; Rh -1.90 3.42 -2.65; Rh 1.90 2.56 3.50; Rh -1.90 2.56 3.50; Rh 0.00 -3.37 -3.85; Rh 1.90 -1.64 -4.49; Rh -1.90 -1.64 -4.49; Rh 0.00 2.61 -4.50; Rh 3.83 -3.44 -1.48; Rh 0.00 0.06 -5.41; Rh -3.82 3.43 1.76; Rh 3.81 -1.69 3.52; Rh -3.82 -1.69 3.52; Rh 0.00 1.71 5.19; Rh 0.00 4.25 4.28; Rh 1.91 -5.08 -2.65; Rh 1.90 -2.55 5.17; Rh -1.90 -2.55 5.17; Rh 0.00 -0.84 6.04; Rh 3.80 -3.35 -3.85; Rh -3.80 2.61 -4.50; Rh -3.83 5.06 -1.48; Rh 3.81 -5.07 1.76; Rh 3.80 0.06 -5.40; Rh -3.80 0.06 -5.40; Rh 3.80 1.70 5.17; Rh -3.80 1.70 5.17; Rh 0.00 -2.46 -6.29; Rh 1.90 1.79 -6.30; Rh -1.90 1.79 -6.30; Rh 1.90 -4.19 -5.40; Rh 3.81 -5.94 -0.82; Rh 3.80 -4.25 4.29; Rh -3.80 4.25 4.29; Rh 1.90 0.84 6.84; Rh -1.91 0.84 6.84; Rh -1.90 4.31 -5.40; Rh -1.90 3.40 6.04; Rh 3.80 -0.85 6.05; Rh -3.80 -0.85 6.04; Rh 1.90 -0.78 -7.08; Rh -1.90 -0.78 -7.08; Rh -3.80 5.15 -3.85; Rh 0.00 -3.41 6.84; Rh 3.80 -2.46 -6.29; Rh -3.80 -2.46 -6.29; Rh 0.00 3.47 -7.09; Rh 0.00 0.93 -7.96; Rh 1.90 -5.09 6.04; Rh 1.90 -1.69 7.73; Rh -1.90 -1.69 7.73; Rh 0.00 2.56 7.73; Rh 3.80 -5.89 -4.50; Rh 3.80 -3.41 6.84; Rh 0.00 0.01 8.63; Rh -3.80 3.47 -7.08; Rh 1.90 -3.32 -7.95; Rh -1.90 -3.32 -7.95; Rh 3.80 0.93 -7.95; Rh -3.80 0.93 -7.95; Rh 0.00 -1.63 -8.83; Rh -3.80 2.56 7.73; Rh -3.80 5.09 6.84; Rh 1.90 2.62 -8.84; Rh -1.90 2.62 -8.84; Rh 3.80 0.01 8.63; Rh -3.80 0.01 8.63; Rh 3.80 -5.03 -7.08; Rh 0.00 -2.52 9.28; Rh 1.90 1.73 9.28; Rh -1.90 1.73 9.28; Rh 3.80 -1.63 -8.84; Rh -3.80 -1.63 -8.84; Rh 1.90 -4.24 8.63; Rh 1.90 0.06 -9.62; Rh -1.90 0.06 -9.62; Rh -1.90 4.26 8.63; Rh 3.80 -2.52 9.28; Rh -3.80 -2.52 9.28; Rh 3.80 -5.93 7.73; Rh 0.00 -4.18 -9.62; Rh 0.00 1.76 -10.50; Rh 1.90 -0.79 10.47; Rh -1.90 -0.79 10.47; Rh 1.90 -2.49 -10.50; Rh -1.90 -2.49 -10.50; Rh 0.00 3.46 10.47; Rh 3.80 -4.19 -9.62; Rh -3.80 4.31 -9.62; Rh 3.80 1.76 -10.50; Rh -3.80 1.76 -10.50; Rh 0.00 -0.79 -11.37; Rh -3.80 3.46 10.47; Rh 0.00 -2.45 11.65; Rh 1.90 1.80 11.65; Rh -1.90 1.80 11.65; Rh 3.80 -0.79 -11.37; Rh -3.80 -0.79 -11.37; Rh -1.90 3.46 -11.37; Rh 3.80 -5.04 10.47; Rh 0.00 0.07 12.29; Rh 1.90 0.90 -12.17; Rh -1.90 0.90 -12.17; Rh 3.80 -2.45 11.65; Rh -3.80 -2.45 11.65; Rh 1.90 -5.04 -11.37; Rh 0.00 -3.35 -12.17; Rh 3.80 0.07 12.29; Rh -3.80 0.07 12.29; Rh 1.90 -4.18 12.29; Rh -1.90 4.32 12.29; Rh 3.80 -3.35 -12.17; Rh 1.90 -1.63 -13.06; Rh -1.90 -1.63 -13.06; Rh 0.00 2.62 -13.06; Rh -3.80 5.15 -12.17; Rh -3.80 2.62 -13.06; Rh 3.80 -5.88 -13.06"}, "run_times": ["relaxations with the learned potential PET-MAD, which propose the guest's sites, 3 runs (108 to 150 atoms): 83 to 359 s each on 16 vCPUs (AMD EPYC).", "r²SCAN relaxation, 4 runs (108 to 109 atoms): 100 to 216 s each on 8 vCPUs (AMD EPYC).", "r²SCAN single point, with a search for lower electronic states, in the DFT code, 4 runs (108 to 150 atoms): 33 to 379 s each on one H200.", "PBEsol stresses of the perfect crystal, for its lattice, in the DFT code (1 atoms): 6 s on 16 vCPUs (AMD EPYC).", "PBEsol single point, with a search for lower electronic states, in the DFT code, 2 runs (108 atoms): 133 to 144 s each on 8 vCPUs (AMD EPYC).", "RPBE stresses of the perfect crystal, for its lattice, in the DFT code (1 atoms): 5 s on 16 vCPUs (AMD EPYC).", "RPBE single point, with a search for lower electronic states, in the DFT code, 2 runs (108 atoms): 238 to 247 s each on 8 vCPUs (AMD EPYC).", "r²SCAN relaxation, 15 runs (150 atoms): 11 to 122 s each on one H200.", "r²SCAN single point, with a search for lower electronic states, in the DFT code, 7 runs (150 atoms): 1,260 to 1,811 s each on 16 vCPUs (AMD EPYC, Intel Xeon).", "PBEsol single point, with a search for lower electronic states, in the DFT code, 3 runs (150 atoms): 28 to 38 s each on one H200.", "PBEsol single point, with a search for lower electronic states, in the DFT code (150 atoms): 1,067 s on 16 vCPUs (Intel Xeon).", "RPBE single point, with a search for lower electronic states, in the DFT code, 2 runs (150 atoms): 31 to 35 s each on one H200.", "RPBE single point, with a search for lower electronic states, in the DFT code (150 atoms): 758 s on 16 vCPUs (AMD EPYC).", "r²SCAN single point, with a search for lower electronic states, in the DFT code (150 atoms): 241 s on one H100.", "RPBE single point, with a search for lower electronic states, in the DFT code (150 atoms): 43 s on one H100."]}